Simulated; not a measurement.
{"series": "added HBr (3 for each (1×1) cell), on bare (111) faces of the class: oxide", "what_changes": "the material, and with it the slab's cell and thickness", "about": "These values are gathered from the members' own records, and the series may have further members that aren't given here. A pair of members is compared in the methods that have both. The methods disagree on it if two put it in opposite orders, each by more than any stated margin, and it's otherwise too close to tell if one is within that margin. Signs are counted likewise. A percentage is null where the mean size is within the margin. Agreement between methods doesn't show that they're right.", "quantities": [{"quantity": "the mean energy of HBr(g) → HBr(surface, split or whole), in eV", "methods_and_checks": ["r²SCAN+rVV10, on the lowest structures that a search on learned potentials and DFT's relaxations found. A mean or a change counts from the starting surface. RPBE, rev-vdW-DF2 and HSE06 are single points on the r²SCAN+rVV10 structures and lattice, and of those only rev-vdW-DF2 has dispersion. The cell keeps the untreated lattice, so a modified layer can be strained. Energies have no zero-point, thermal or spin–orbit terms, and none is a barrier. These values haven't been checked against measurements."], "members": [{"member": "bare Cu₂O(111), at 9.7 per nm²", "note": "Back bonds broken in the cell: 35. Added atoms that lie beneath a neighbour, other than H on N, O or a halogen: 5. Atoms other than H, N, O, S and halogens that lie over 1.2 Å from the starting places that they best match: 10 Cu (up to 5.1 Å; 8 lifted by over 1.5 Å, and at most 4.7). With so many moved, another matching of the atoms could give far fewer broken and new bonds. Still whole: 0 of the 12 HBr. New bonds among the surface's own atoms: 11 Cu–Cu and 2 Cu–O. Formed, and still on the surface: 4 H₂O (4 bonded to an atom of the surface).", "r²SCAN+rVV10": -1.6, "RPBE": -1.05, "rev-vdW-DF2": -1.45, "HSE06": -1.55}, {"member": "bare bixbyite In₂O₃(111), at 1.7 per nm²", "note": "The added atoms lie on the surface, and break none of its back bonds. Still whole: 0 of the 3 HBr.", "r²SCAN+rVV10": -2.91, "RPBE": -1.96, "rev-vdW-DF2": -2.52, "HSE06": -2.54}, {"member": "bare bixbyite Y₂O₃(111), at 1.5 per nm²", "note": "The added atoms lie on the surface, and break none of its back bonds. Still whole: 0 of the 3 HBr.", "r²SCAN+rVV10": -3.53, "RPBE": -2.68, "rev-vdW-DF2": -3.18, "HSE06": -3.22}], "agreement": {"margin": 0.03, "all methods": {"on_each_member's_sign": {"agree": 3, "disagree": 0}, "on_each_pair's_order": {"agree": 3, "disagree": 0}}, "RPBE against r²SCAN+rVV10": {"on_each_member's_sign": {"agree": 3, "disagree": 0}, "on_each_pair's_order": {"agree": 3, "disagree": 0}, "mean_difference": 0.783, "mean_absolute_difference_as_percent_of_the_mean_size": 29.2, "mean_absolute_difference_in_changes_between_members_as_percent_of_their_mean_size": 20.7}, "rev-vdW-DF2 against r²SCAN+rVV10": {"on_each_member's_sign": {"agree": 3, "disagree": 0}, "on_each_pair's_order": {"agree": 3, "disagree": 0}, "mean_difference": 0.297, "mean_absolute_difference_as_percent_of_the_mean_size": 11.1, "mean_absolute_difference_in_changes_between_members_as_percent_of_their_mean_size": 12.4}, "HSE06 against r²SCAN+rVV10": {"on_each_member's_sign": {"agree": 3, "disagree": 0}, "on_each_pair's_order": {"agree": 3, "disagree": 0}, "mean_difference": 0.243, "mean_absolute_difference_as_percent_of_the_mean_size": 9.1, "mean_absolute_difference_in_changes_between_members_as_percent_of_their_mean_size": 16.6}}}, {"quantity": "the rise of the vacuum level over the slab's inside, in eV", "methods_and_checks": [{"for": ["bare Cu₂O(111), at 9.7 per nm²"], "about": "r²SCAN+rVV10, on the lowest structures that a search on learned potentials and DFT's relaxations found. A mean or a change counts from the starting surface. RPBE, rev-vdW-DF2 and HSE06 are single points on the r²SCAN+rVV10 structures and lattice, and of those only rev-vdW-DF2 has dispersion. The cell keeps the untreated lattice, so a modified layer can be strained. Energies have no zero-point, thermal or spin–orbit terms, and none is a barrier. These values haven't been checked against measurements. A rebuilt layer's shift of levels depends on the structure that its search ended in, which all the methods share. In 76 such layers a second search moved it by a mean 22% (0.24 eV) in r²SCAN+rVV10, and by up to 2 eV, with a change of sign. It moved 78 plain overlayers' shifts by a mean 4%, and seven of those by 0.05 to 0.5 eV."}, {"for": ["bare bixbyite In₂O₃(111), at 1.7 per nm²", "bare bixbyite Y₂O₃(111), at 1.5 per nm²"], "about": "r²SCAN+rVV10, on the lowest structures that a search on learned potentials and DFT's relaxations found. A mean or a change counts from the starting surface. RPBE, rev-vdW-DF2 and HSE06 are single points on the r²SCAN+rVV10 structures and lattice, and of those only rev-vdW-DF2 has dispersion. The cell keeps the untreated lattice, so a modified layer can be strained. Energies have no zero-point, thermal or spin–orbit terms, and none is a barrier. These values haven't been checked against measurements."}], "members": [{"member": "bare Cu₂O(111), at 9.7 per nm²", "r²SCAN+rVV10": 0.55, "RPBE": 0.6, "rev-vdW-DF2": 0.48, "HSE06": 0.83}, {"member": "bare bixbyite In₂O₃(111), at 1.7 per nm²", "r²SCAN+rVV10": -0.05, "RPBE": 0.0, "rev-vdW-DF2": -0.09, "HSE06": 0.0}, {"member": "bare bixbyite Y₂O₃(111), at 1.5 per nm²", "r²SCAN+rVV10": 0.32, "RPBE": 0.34, "rev-vdW-DF2": 0.27, "HSE06": 0.34}], "agreement": {"margin": 0.03, "all methods": {"on_each_member's_sign": {"agree": 2, "disagree": 0, "too_close_to_tell": 1}, "on_each_pair's_order": {"agree": 3, "disagree": 0}}, "RPBE against r²SCAN+rVV10": {"on_each_member's_sign": {"agree": 2, "disagree": 0, "too_close_to_tell": 1}, "on_each_pair's_order": {"agree": 3, "disagree": 0}, "mean_difference": 0.04, "mean_absolute_difference_as_percent_of_the_mean_size": 13.0, "mean_absolute_difference_in_changes_between_members_as_percent_of_their_mean_size": 5.0}, "rev-vdW-DF2 against r²SCAN+rVV10": {"on_each_member's_sign": {"agree": 3, "disagree": 0}, "on_each_pair's_order": {"agree": 3, "disagree": 0}, "mean_difference": -0.0533, "mean_absolute_difference_as_percent_of_the_mean_size": 17.4, "mean_absolute_difference_in_changes_between_members_as_percent_of_their_mean_size": 5.0}, "HSE06 against r²SCAN+rVV10": {"on_each_member's_sign": {"agree": 2, "disagree": 0, "too_close_to_tell": 1}, "on_each_pair's_order": {"agree": 3, "disagree": 0}, "mean_difference": 0.117, "mean_absolute_difference_as_percent_of_the_mean_size": 38.0, "mean_absolute_difference_in_changes_between_members_as_percent_of_their_mean_size": 43.3}}}]}